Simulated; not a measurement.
{"material": "Fm-3m HfN(100) on R-3m KTbS₂(10-11)", "family": "metals on semiconductors and insulators", "design": {"substrate": "KTbS2", "film": "HfN", "fit": 1}, "method": "One abrupt interface between two stoichiometric slabs in vacuum, at 0 K, with the film strained to the substrate. Indices are on the axes of each space group's standard setting. Each crystal was relaxed beforehand in r²SCAN+rVV10 in VASP. The learned potential PET-MAD ranked its faces and endings, and with D3 chose the arrangement, and but for magnetic metals and some other magnets set the film's thinning and inner displacements and each slab's far face, which DFT holds as they are. r²SCAN+rVV10 in our DFT code (PAW, 480 eV, dipole correction) relaxed up to 6 Å on each side of the interface, and the same atoms of each slab alone, for up to three pairs of endings. The values are those of the pair with the highest work of separation less the cost of its two cuts, which is the potential's less what the bare slabs gain in DFT. Band edges are those of the unstrained bulk crystals in HSE06, plus any spin–orbit shift from r²SCAN in VASP, lined up by the atoms' potentials in each slab's middle, and followed to the interface along any field there.", "check_against_measurements": {"summary": "The barriers were compared with published measurements on 249 pairs, whatever face was measured and with a pair's two barriers related by its measured gap, and were 0.45 eV off for electrons and 0.53 for holes (root mean square), with the largest misses on wide gaps. Their differences between two substrates under one metal beat predicting none, though for electrons only narrowly without the gaps of over 5 eV, but those between two metals on one substrate didn't: they were 0.44 eV off against 0.38, though 70% of those measured at 0.2 eV or more had the right sign. The works were compared with those of 62 pairs, mostly from liquid drops on ceramics or glass and then raised by 28% (the median by which the solid metals' calculated surface energies exceed their liquids' measured surface tensions), and were 0.76 J/m² too high on average, most of all on nitrides, SiC and diamond, and their differences were worse than predicting none (1.04 against 0.54 J/m²). The dipole is unchecked. Where two metals' barriers were calculated to differ by 0.65 eV or more, the measured difference was typically a third of that, so a ranking of metals is the calculation's, and may not hold in real contacts. The 25 electron barriers that were calculated at 0.6 eV or less, with 1.5 eV or more for holes, were 0.5 eV too low on average. About a fifth of the library was added after this comparison: most of its magnets, ordered alloys and semimetals, every crystal of over 24 atoms, and those with Pr, Nd or a noble gas. Eleven electron barriers with those metals, seven of them Cr's, were then 0.77 eV off, or 0.43 without Cr on BN, which was 2.2 eV too low. Three more were stopped unfinished.", "properties": {"electron barrier": {"bar": "missed, with an error in a change of substrate of 0.63 eV, against a bar of 0.40 and 1.31 for predicting no change", "least_change_taken_as_resolved": "0.65 eV"}, "hole barrier": {"bar": "missed, with an error in a change of substrate of 0.80 eV, against a bar of 0.40 and 1.71 for predicting no change", "least_change_taken_as_resolved": "0.8 eV"}}, "failed": {"a barrier's change between two metals on one substrate": "an error of 0.44 eV, against a bar of 0.40 and 0.38 for predicting no change", "work of separation": "an error in a change of 1.04 J/m², against a bar of 0.45 and 0.54 for predicting no change"}}, "known_limit": "Against measurements of liquid metals on crystals with a gap, this method's works of separation did worse than predicting no change. They are those of ideal, clean faces, and can be many times the measured ones, above all on diamond, SiC and nitrides. Where our DFT code holds a lanthanide's 4f shell in the core, it uses pslibrary's PAW files with an added f projector. That projector was set by agreement with VASP, so a repeat in VASP isn't wholly independent.", "warnings": ["The 4f electrons of Tb are held in the core, as for a trivalent atom, by pslibrary's PAW files with an added f projector that was set by agreement with VASP.", "Nothing tests how far the two crystals would react in time, or whether this interface could be grown. Other faces, endings or oxygen contents can give very different values."], "caution": "Some of these results are doubtful; see the notes after them.", "substrate": {"formula": "KTbS2", "space_group": "R-3m", "lattice_lengths_A": [4.038, 4.038, 21.829], "face": "(10-11)", "cells_in_the_ending": 2, "outer_planes_before_relaxing": "K, S₂ at 0.8 Å, Tb₂ at 1.7 Å, S₂ at 2.6 Å", "on_the_relaxed_bare_face": "each element's outermost atom lies at a depth of 0.0 Å for K, 0.9 Å for S and 1.9 Å for Tb", "hse06_gap_eV": 3.14, "r2scan_rvv10_gap_without_spin_orbit_coupling_eV": 2.6, "spin_orbit_coupling_included": true, "bare_ionisation_energy_eV": 5.08, "bare_electron_affinity_eV": 1.94}, "film": {"formula": "HfN", "space_group": "Fm-3m", "lattice_lengths_A": [4.514, 4.514, 4.514], "face": "(100)", "cells_in_the_ending": 1, "outer_planes_before_relaxing": "HfN, HfN at 2.3 Å", "on_the_relaxed_bare_face": "each element's outermost atom lies at a depth of 0.0 Å for N and 0.2 Å for Hf", "note": "The lattice lengths are the unstrained crystal's, and the bare levels the strained film's.", "bare_work_function_eV": 2.2}, "fit": "12 cells of HfN(100) on 4 of KTbS₂(10-11), with [011] along [2-31-1], in 119.0 Å² and 240 atoms; the film is strained by +1.7% and −4.2% in the plane and +0.7% along its normal", "values": {"electron_barrier_eV": 0.28, "hole_barrier_eV": 2.86, "work_of_separation_J_per_m2": 0.65, "shortest_distance_across_A": 2.61, "interface_dipole_eV": -0.01}, "standard_errors": {"electron_barrier_eV": 0.2, "hole_barrier_eV": 0.2, "interface_dipole_eV": 0.2}, "definitions": {"electron_barrier_eV": "The substrate's conduction edge less the Fermi level.", "hole_barrier_eV": "The Fermi level less the substrate's valence edge.", "work_of_separation_J_per_m2": "The energy to part the interface into two relaxed slabs, with the film still strained.", "shortest_distance_across_A": "The shortest distance between an atom of the substrate and one of the film.", "interface_dipole_eV": "How far joining raises the film's levels against the substrate's, from where a common vacuum level puts them.", "standard_errors": "Rough allowances for tied endings, a field in a slab, charge in r²SCAN's bands or a semimetal's gap on the k-mesh. They aren't statistical, and leave out the method's own error."}, "search": ["the learned potential PET-MAD, with D3's dispersion, relaxed 32 placings, and has a work of separation of 0.64 J/m² for this one", "KTbS₂(10-11) is made neutral by a partly filled outer plane, and ends, before relaxing and in 2 cells of its face, in K, S₂ at 0.8 Å, Tb₂ at 1.7 Å, S₂ at 2.6 Å", "HfN ends, before relaxing and in one cell of its face, in HfN, HfN at 2.3 Å", "the potential has no spin, and was given Y in place of Tb"], "other_endings": [], "bonding": "shortest distance across 2.61 Å (Hf–S, the film's atom first); contacts within 1.17 times their covalent radii and 0.7 Å of both atoms' shortest: Hf–S 4.2 per nm² at 2.61–3.27 Å, Hf–K 2.5 per nm² at 2.89–3.37 Å, N–K 1.7 per nm² at 3.07–3.15 Å, Hf–Tb 2.5 per nm² at 3.77–3.97 Å", "structure": {"cell_A": [[-6.057, -7.369, 0.0], [10.096, -7.369, 0.0], [0.0, 0.0, 48.0]], "symbols": "K S S Tb Tb S S K K S S Tb Tb S S K K S S Tb Tb S S K K S S Tb Tb S S K K S S Tb Tb S S K K S S Tb Tb S S K K S S Tb Tb S S K K S S Tb Tb S S K K S S Tb Tb S S K K S S Tb Tb S S K K S S Tb Tb S S K K S S Tb Tb S S K Hf N Hf N Hf N Hf N Hf N Hf N Hf N Hf N Hf N Hf N Hf N Hf N Hf N Hf N Hf N Hf N Hf N Hf N Hf N Hf N Hf N Hf N Hf N Hf N Hf N Hf N Hf N Hf N Hf N Hf N Hf N Hf N Hf N Hf N Hf N Hf N Hf N Hf N Hf N Hf N Hf N Hf N Hf N Hf N Hf N Hf N Hf N Hf N Hf N Hf N Hf N Hf N Hf N Hf N Hf N Hf N Hf N Hf N Hf N Hf N Hf N Hf N Hf N Hf N Hf N Hf N Hf N Hf N Hf N Hf N Hf N Hf N", "substrate_atoms": 96, "positions_from_the_learned_potential_A": [[6.03, -10.41, 6.84], [8.04, -8.29, 7.72], [4.07, -8.23, 7.68], [4.02, -14.33, 8.74], [-2.0, -6.88, 8.79], [-4.06, -5.09, 9.47], [0.02, -5.16, 9.53], [-1.98, -2.83, 10.24], [4.0, -10.18, 10.22], [0.01, -0.5, 11.23], [6.05, -7.87, 11.24], [-4.04, -6.14, 12.06], [0.0, -6.16, 12.07], [-2.02, -4.52, 12.97], [4.04, -11.89, 12.97], [0.0, -2.21, 13.79], [6.06, -9.58, 13.79], [-4.04, -7.28, 14.6], [-0.0, -7.28, 14.6], [-2.02, -5.62, 15.51], [4.04, -12.99, 15.51], [0.0, -3.97, 16.43], [6.06, -11.34, 16.43], [4.04, -9.03, 17.24], [8.08, -9.03, 17.24], [-2.02, -6.72, 18.05], [4.04, -14.09, 18.05], [0.0, -5.07, 18.97], [-4.04, -5.07, 18.97], [4.04, -10.78, 19.88], [-2.02, -3.41, 19.88], [6.06, -8.48, 20.69], [0.0, -1.11, 20.69], [-0.0, -6.17, 21.5], [-4.04, -6.17, 21.5], [4.05, -11.9, 22.37], [-2.02, -4.53, 22.34], [6.07, -10.18, 23.32], [0.01, -2.85, 23.29], [8.19, -7.91, 24.15], [3.98, -7.93, 24.14], [4.07, -12.95, 25.0], [-2.03, -5.6, 24.93], [6.08, -11.26, 25.72], [0.01, -3.92, 25.7], [-1.94, -2.44, 26.87], [4.06, -9.83, 26.87], [-1.92, -7.71, 26.99], [4.01, -3.04, 6.84], [-0.03, -8.29, 7.72], [-4.0, -8.23, 7.68], [2.0, -6.96, 8.74], [6.07, -6.88, 8.79], [4.02, -5.09, 9.47], [2.04, -12.53, 9.53], [0.04, -10.2, 10.24], [1.98, -2.81, 10.22], [2.03, -7.87, 11.23], [-2.03, -7.87, 11.24], [4.04, -6.14, 12.06], [8.08, -6.16, 12.07], [6.06, -4.52, 12.97], [2.02, -4.52, 12.97], [2.02, -9.58, 13.79], [-2.02, -9.58, 13.79], [4.04, -7.28, 14.6], [8.08, -7.28, 14.6], [6.06, -5.62, 15.51], [2.02, -5.62, 15.51], [2.02, -11.34, 16.43], [4.04, -3.97, 16.43], [2.02, -1.66, 17.24], [0.0, -9.03, 17.24], [6.06, -6.72, 18.05], [2.02, -6.72, 18.05], [2.02, -12.44, 18.97], [4.04, -5.07, 18.97], [2.02, -3.41, 19.88], [0.0, -10.78, 19.88], [-2.02, -8.48, 20.69], [2.02, -8.48, 20.69], [8.08, -6.17, 21.5], [4.04, -6.17, 21.5], [2.02, -4.54, 22.35], [6.06, -4.54, 22.34], [-2.04, -10.2, 23.35], [2.02, -10.22, 23.32], [0.06, -7.94, 24.13], [-4.13, -7.92, 24.2], [1.98, -5.68, 24.91], [6.09, -5.64, 24.88], [3.99, -4.07, 25.69], [2.05, -11.29, 25.74], [-0.08, -10.11, 26.94], [2.01, -2.75, 27.01], [6.1, -7.63, 27.01], [5.98, -5.17, 40.94], [2.19, -12.24, 41.16], [2.19, -12.24, 38.77], [5.98, -5.18, 38.78], [5.97, -5.17, 36.51], [2.19, -12.24, 36.51], [2.19, -12.24, 34.22], [5.97, -5.18, 34.28], [5.98, -5.15, 32.01], [2.19, -12.24, 31.95], [2.19, -12.25, 29.82], [5.98, -5.19, 29.64], [3.45, -3.33, 40.94], [-0.33, -10.39, 41.16], [-0.33, -10.4, 38.77], [3.45, -3.33, 38.78], [3.45, -3.33, 36.51], [-0.34, -10.39, 36.51], [-0.33, -10.39, 34.22], [3.45, -3.33, 34.29], [3.45, -3.34, 32.02], [-0.34, -10.39, 31.91], [-0.31, -10.39, 29.63], [3.48, -3.34, 29.74], [0.93, -1.49, 40.94], [-2.86, -8.55, 41.16], [-2.86, -8.55, 38.77], [0.93, -1.49, 38.78], [0.93, -1.49, 36.51], [-2.86, -8.55, 36.51], [-2.86, -8.55, 34.22], [0.93, -1.49, 34.28], [0.9, -1.51, 32.0], [-2.87, -8.56, 31.97], [-2.9, -8.58, 29.87], [0.9, -1.48, 29.71], [8.5, -7.02, 40.94], [-5.38, -6.71, 41.16], [-5.38, -6.71, 38.77], [8.5, -7.02, 38.78], [8.5, -7.02, 36.51], [-5.38, -6.71, 36.51], [-5.39, -6.71, 34.22], [8.5, -7.02, 34.27], [8.5, -7.03, 32.0], [-5.39, -6.71, 31.95], [-5.39, -6.71, 29.81], [8.48, -7.02, 29.62], [3.96, -7.63, 40.94], [6.23, -7.32, 41.16], [6.23, -7.32, 38.77], [3.96, -7.63, 38.78], [3.96, -7.63, 36.51], [6.23, -7.32, 36.51], [6.23, -7.33, 34.23], [3.96, -7.63, 34.27], [3.94, -7.65, 32.0], [6.22, -7.32, 32.01], [6.22, -7.32, 29.93], [3.96, -7.62, 29.64], [1.43, -5.79, 40.94], [3.7, -5.48, 41.16], [3.7, -5.48, 38.77], [1.43, -5.79, 38.78], [1.43, -5.79, 36.51], [3.7, -5.48, 36.51], [3.7, -5.48, 34.22], [1.43, -5.79, 34.27], [1.44, -5.78, 31.99], [3.71, -5.49, 31.95], [3.71, -5.49, 29.83], [1.44, -5.78, 29.61], [-1.09, -3.95, 40.94], [1.18, -3.64, 41.16], [1.18, -3.64, 38.77], [-1.09, -3.95, 38.78], [-1.09, -3.95, 36.51], [1.18, -3.64, 36.51], [1.18, -3.64, 34.22], [-1.09, -3.95, 34.27], [-1.08, -3.93, 31.99], [1.18, -3.64, 31.9], [1.23, -3.62, 29.66], [-1.08, -3.96, 29.68], [6.48, -9.47, 40.94], [-1.34, -1.8, 41.16], [-1.34, -1.8, 38.77], [6.48, -9.47, 38.78], [6.48, -9.47, 36.51], [-1.34, -1.8, 36.51], [-1.34, -1.8, 34.21], [6.48, -9.48, 34.28], [6.47, -9.49, 32.0], [-1.36, -1.8, 31.89], [-1.39, -1.82, 29.64], [6.46, -9.47, 29.69], [1.94, -10.09, 40.94], [4.21, -9.78, 41.16], [4.21, -9.78, 38.77], [1.94, -10.09, 38.78], [1.94, -10.09, 36.51], [4.21, -9.78, 36.51], [4.2, -9.78, 34.22], [1.94, -10.09, 34.28], [1.93, -10.09, 32.0], [4.2, -9.79, 31.9], [4.19, -9.79, 29.62], [1.94, -10.09, 29.69], [-0.59, -8.24, 40.94], [1.69, -7.94, 41.16], [1.68, -7.94, 38.77], [-0.59, -8.25, 38.78], [-0.59, -8.25, 36.51], [1.68, -7.94, 36.51], [1.68, -7.94, 34.21], [-0.59, -8.25, 34.27], [-0.58, -8.26, 31.99], [1.68, -7.94, 31.95], [1.68, -7.93, 29.8], [-0.61, -8.23, 29.66], [-3.11, -6.4, 40.94], [-0.84, -6.1, 41.16], [-0.84, -6.1, 38.77], [-3.11, -6.4, 38.78], [-3.11, -6.4, 36.51], [-0.84, -6.1, 36.51], [-0.84, -6.09, 34.22], [-3.11, -6.4, 34.27], [-3.12, -6.4, 31.99], [-0.84, -6.1, 31.97], [-0.82, -6.09, 29.85], [-3.11, -6.42, 29.58], [4.46, -11.93, 40.94], [-3.36, -4.25, 41.16], [-3.36, -4.25, 38.77], [4.46, -11.93, 38.78], [4.46, -11.93, 36.51], [-3.36, -4.25, 36.51], [-3.37, -4.25, 34.21], [4.46, -11.93, 34.27], [4.46, -11.92, 31.99], [-3.36, -4.26, 31.93], [-3.36, -4.27, 29.79], [4.46, -11.94, 29.65]], "relaxed_positions_A": [[6.03, -10.41, 6.84], [8.04, -8.29, 7.72], [4.07, -8.23, 7.68], [4.02, -14.33, 8.74], [-2.0, -6.88, 8.79], [-4.06, -5.09, 9.47], [0.02, -5.16, 9.53], [-1.98, -2.83, 10.24], [4.0, -10.18, 10.22], [0.01, -0.5, 11.23], [6.05, -7.87, 11.24], [-4.04, -6.14, 12.06], [0.0, -6.16, 12.07], [-2.02, -4.52, 12.97], [4.04, -11.89, 12.97], [0.0, -2.21, 13.79], [6.06, -9.58, 13.79], [-4.04, -7.28, 14.6], [0.0, -7.28, 14.6], [-2.02, -5.62, 15.51], [4.04, -12.99, 15.51], [0.0, -3.97, 16.43], [6.06, -11.34, 16.43], [4.04, -9.03, 17.24], [8.08, -9.03, 17.24], [-2.02, -6.72, 18.05], [4.04, -14.09, 18.05], [0.0, -5.07, 18.97], [-4.04, -5.07, 18.97], [4.04, -10.78, 19.88], [-2.02, -3.41, 19.88], [6.06, -8.48, 20.69], [0.0, -1.11, 20.69], [0.0, -6.17, 21.5], [-4.04, -6.17, 21.5], [4.05, -11.89, 22.43], [-2.02, -4.5, 22.38], [6.08, -10.19, 23.38], [-0.0, -2.88, 23.36], [8.19, -7.92, 24.19], [3.96, -7.94, 24.17], [4.08, -12.98, 24.97], [-2.04, -5.64, 24.83], [6.09, -11.36, 25.85], [-0.03, -4.02, 25.82], [-1.9, -2.36, 26.88], [4.06, -9.81, 26.85], [-2.03, -7.65, 26.89], [4.01, -3.04, 6.84], [-0.03, -8.29, 7.72], [-4.0, -8.23, 7.68], [2.0, -6.96, 8.74], [6.07, -6.88, 8.79], [4.02, -5.09, 9.47], [2.04, -12.53, 9.53], [0.04, -10.2, 10.24], [1.98, -2.81, 10.22], [2.03, -7.87, 11.23], [-2.03, -7.87, 11.24], [4.04, -6.14, 12.06], [8.08, -6.16, 12.07], [6.06, -4.52, 12.97], [2.02, -4.52, 12.97], [2.02, -9.58, 13.79], [-2.02, -9.58, 13.79], [4.04, -7.28, 14.6], [8.08, -7.28, 14.6], [6.06, -5.62, 15.51], [2.02, -5.62, 15.51], [2.02, -11.34, 16.43], [4.04, -3.97, 16.43], [2.02, -1.66, 17.24], [0.0, -9.03, 17.24], [6.06, -6.72, 18.05], [2.02, -6.72, 18.05], [2.02, -12.44, 18.97], [4.04, -5.07, 18.97], [2.02, -3.41, 19.88], [0.0, -10.78, 19.88], [-2.02, -8.48, 20.69], [2.02, -8.48, 20.69], [8.08, -6.17, 21.5], [4.04, -6.17, 21.5], [2.02, -4.54, 22.42], [6.05, -4.51, 22.4], [-2.04, -10.25, 23.43], [2.02, -10.25, 23.37], [0.05, -7.98, 24.17], [-4.15, -7.97, 24.21], [1.96, -5.7, 24.91], [6.09, -5.65, 24.85], [3.97, -4.16, 25.88], [2.05, -11.38, 25.87], [-0.07, -9.97, 26.87], [1.98, -2.67, 27.02], [6.06, -7.58, 26.94], [6.01, -5.26, 40.83], [2.23, -12.32, 41.05], [2.23, -12.32, 38.66], [6.01, -5.26, 38.68], [6.01, -5.26, 36.4], [2.23, -12.32, 36.4], [2.23, -12.32, 34.09], [6.01, -5.26, 34.19], [6.01, -5.23, 31.91], [2.23, -12.33, 31.76], [2.22, -12.34, 29.6], [6.03, -5.28, 29.6], [3.49, -3.42, 40.83], [-0.3, -10.48, 41.05], [-0.3, -10.48, 38.66], [3.49, -3.42, 38.68], [3.49, -3.42, 36.4], [-0.3, -10.48, 36.4], [-0.29, -10.48, 34.09], [3.48, -3.41, 34.19], [3.51, -3.44, 31.91], [-0.29, -10.48, 31.74], [-0.29, -10.49, 29.42], [3.53, -3.42, 29.66], [0.97, -1.58, 40.83], [-2.82, -8.64, 41.05], [-2.82, -8.64, 38.66], [0.97, -1.58, 38.68], [0.96, -1.58, 36.4], [-2.82, -8.64, 36.4], [-2.82, -8.64, 34.07], [0.98, -1.58, 34.19], [0.93, -1.59, 31.91], [-2.84, -8.64, 31.83], [-2.87, -8.68, 29.74], [0.93, -1.56, 29.66], [8.54, -7.1, 40.83], [-5.34, -6.8, 41.05], [-5.35, -6.8, 38.66], [8.54, -7.1, 38.68], [8.54, -7.1, 36.4], [-5.35, -6.8, 36.4], [-5.35, -6.79, 34.08], [8.53, -7.11, 34.2], [8.55, -7.1, 31.92], [-5.34, -6.8, 31.76], [-5.36, -6.79, 29.64], [8.52, -7.12, 29.58], [3.99, -7.72, 40.83], [6.27, -7.41, 41.05], [6.26, -7.41, 38.66], [3.99, -7.72, 38.68], [3.99, -7.72, 36.4], [6.26, -7.41, 36.4], [6.27, -7.41, 34.09], [4.0, -7.72, 34.2], [3.98, -7.73, 31.92], [6.26, -7.41, 31.88], [6.27, -7.41, 29.83], [4.01, -7.72, 29.6], [1.47, -5.87, 40.83], [3.74, -5.57, 41.05], [3.74, -5.57, 38.66], [1.47, -5.88, 38.68], [1.47, -5.87, 36.4], [3.74, -5.57, 36.4], [3.74, -5.56, 34.09], [1.47, -5.88, 34.19], [1.48, -5.85, 31.9], [3.75, -5.58, 31.75], [3.75, -5.58, 29.58], [1.5, -5.87, 29.59], [-1.05, -4.03, 40.83], [1.22, -3.73, 41.05], [1.22, -3.73, 38.66], [-1.05, -4.03, 38.68], [-1.06, -4.03, 36.4], [1.22, -3.73, 36.4], [1.21, -3.73, 34.08], [-1.07, -4.03, 34.19], [-1.04, -4.02, 31.9], [1.23, -3.72, 31.75], [1.26, -3.71, 29.5], [-1.04, -4.03, 29.63], [6.52, -9.56, 40.83], [-1.31, -1.88, 41.05], [-1.31, -1.88, 38.66], [6.52, -9.56, 38.68], [6.52, -9.56, 36.4], [-1.31, -1.88, 36.4], [-1.3, -1.89, 34.08], [6.52, -9.56, 34.19], [6.51, -9.59, 31.91], [-1.32, -1.88, 31.76], [-1.32, -1.89, 29.5], [6.49, -9.56, 29.62], [1.98, -10.17, 40.83], [4.25, -9.87, 41.05], [4.25, -9.87, 38.66], [1.97, -10.17, 38.68], [1.97, -10.17, 36.4], [4.24, -9.87, 36.4], [4.23, -9.87, 34.09], [1.97, -10.17, 34.19], [1.98, -10.19, 31.9], [4.24, -9.87, 31.75], [4.24, -9.89, 29.48], [1.97, -10.17, 29.62], [-0.55, -8.33, 40.83], [1.72, -8.02, 41.05], [1.72, -8.02, 38.66], [-0.55, -8.33, 38.68], [-0.55, -8.33, 36.4], [1.72, -8.02, 36.4], [1.73, -8.03, 34.06], [-0.55, -8.33, 34.19], [-0.55, -8.34, 31.9], [1.72, -8.02, 31.76], [1.73, -8.02, 29.65], [-0.57, -8.32, 29.6], [-3.07, -6.49, 40.83], [-0.8, -6.18, 41.05], [-0.8, -6.18, 38.66], [-3.07, -6.49, 38.68], [-3.07, -6.49, 36.4], [-0.8, -6.18, 36.4], [-0.79, -6.18, 34.08], [-3.07, -6.49, 34.19], [-3.06, -6.47, 31.89], [-0.79, -6.18, 31.77], [-0.76, -6.16, 29.64], [-3.06, -6.52, 29.56], [4.5, -12.02, 40.83], [-3.32, -4.34, 41.05], [-3.33, -4.34, 38.66], [4.5, -12.02, 38.68], [4.5, -12.02, 36.4], [-3.33, -4.34, 36.4], [-3.34, -4.34, 34.08], [4.5, -12.01, 34.19], [4.5, -12.0, 31.9], [-3.32, -4.35, 31.72], [-3.29, -4.35, 29.53], [4.49, -12.02, 29.63]], "largest_force_eV_per_A": 0.043}, "notes_on_the_results": {"warnings": ["KTbS₂'s bare levels, and so the dipole, are those of its partly filled plane, and may be far from a real surface's. So may the line-up, where the crystals hardly bond.", "The Fermi level has reached r²SCAN's own conduction band, whose carriers hold it back, so the barriers are less sure. The edges are read just behind the relaxed atoms."]}, "run_times": ["structure search with the learned potential PET-MAD and D3 (240 atoms): 233 s on 16 vCPUs (AMD EPYC).", "r²SCAN+rVV10 potentials and edges of a bulk crystal in our DFT code (4 atoms): 4 s on 16 vCPUs (AMD EPYC).", "HSE06 band edges of a bulk crystal in our DFT code (4 atoms): 38 s on 16 vCPUs (Intel Xeon).", "r²SCAN+rVV10 relaxation of a slab in our DFT code, 3 runs (96 to 240 atoms): 195 to 3,836 s each on 16 vCPUs (AMD EPYC, Intel Xeon).", "r²SCAN+rVV10 single point of a slab in our DFT code (240 atoms): 732 s on 60 vCPUs (Intel Xeon).", "r²SCAN+rVV10 single point of a slab in our DFT code, 2 runs (96 to 144 atoms): 198 to 481 s each on 16 vCPUs (AMD EPYC, Intel Xeon)."]}